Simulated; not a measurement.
{"reaction": "RuO4 + N2H4 → RuO3(NH2NH)(OH)", "what": "Addition in the gas: the H–NH2NH bond of N2H4 adds across Ru=O, with NH2NH going to Ru.", "about": "One reaction of two uncharged molecules in the gas. The first is a precursor for atomic layer or chemical vapour deposition, a fragment of one or the product of its earlier exchanges, and the other a co-reactant, etchant, by-product or radical that it may meet. Such reactions run where doses overlap, and are only analogues of those on a surface. The reaction was listed by rule, so the same pair may react faster in another way, and its molecules may never have been made. Each is taken as a monomer, though some, such as BH3 and many of Al's, dimerise. Formulas show which atoms are joined, and no multiple bonds.", "method": {"program": "PySCF 2.15.1, in Gaussian basis sets with density fitting. Elements beyond Kr have scalar-relativistic core potentials, and lighter ones no relativity.", "search": "The learned potential OrbMol-v2 searched each molecule's shapes, conformers and spins. It sought the path from random guesses with the bonds half made, and by drawing the free molecules together, and followed each saddle down on both sides. Isomers of one complex are taken to interconvert freely.", "structures": "The lowest few forms of each molecule and the lowest path's saddles were relaxed in ωB97X-D3(BJ), in def2-TZVP with def2-SVP on C and H. So were that path's intermediates, and the reactants' complex and the deepest one where the potential binds them by over 34 kJ/mol, in one whole spin. That functional also gave the harmonic vibrations (by finite differences), the dipoles, the Mayer bond orders and the Hirshfeld charges, whose free atoms are spherical, spin-restricted Hartree–Fock ones.", "energies": "Single points on those structures in def2-TZVPD, with no counterpoise correction. ωB97M-V is the main method, and each molecule has the spin that is lowest in it. Open shells are unrestricted, and so is a singlet saddle, pair's complex or molecule with a partly filled d shell, where ωB97X-D3(BJ) finds that lower. Those states were tested for stability only in that functional, from which the others start. The d⁰ molecules of Cr, Ru and Os were tested too, unless a doubt says otherwise, but are taken as open shells only where all four functionals prefer that by 8 kJ/mol or more, since exact exchange favours it. Other singlet molecules are restricted and untested. r²SCAN has no exact exchange, and usually puts barriers too low. Spin–orbit coupling is left out, but for the levels of free O, OH and halogen atoms, which are from separate first-order PBE0 runs in our DFT code.", "thermal_terms": "Ideal gases at 1 bar, of rigid rotors with unscaled harmonic vibrations, each in one conformer. The entropy of modes under about 100 cm⁻¹ is damped by Grimme's formula. All the methods share these terms."}, "known_errors": ["Against measurements on small molecules, ωB97M-V missed three of our five marks. Its reaction enthalpies are off by 7 kJ/mol on average (8%) in 27 cases with no transition metal, which passed, and by 20 (24%) in 14 with one, which missed. Its 16 rates of abstraction are off threefold on average, which passed. Its 12 other rates are off twentyfold, and their changes between like cases by 106%, which missed. The worst are its only two of transition metals: Ti(NMe2)4 with NH3 is ten million times too slow, for no known reason, and Fe(CO)4 with H2, which changes spin, 20,000 times too fast. Its 20 activation energies are off by 7 kJ/mol (42%), which missed. In that order CCSD(T), which lacks that Ti case, is off by 6%, 16%, elevenfold, eightfold and 21%. Four more cases have no calculated rate. Nearly all the rates are of silanes and germanes, and none is of Mo, W, Ru, Rh or Ir, nor of an exchange between centres, a silylation, an addition to an oxo or a transfer of O.", "In 47 random cases with a rate, most of them small, a separate search from other random starts gave one over ten times higher in 1 (2%), by 300,000 times, and over ten times lower in 2.", "DFT refines only the potential's lowest saddle for a stage, unless that fails. "], "molecules": {"RuO4": {"spin": "singlet", "charges_e": ["Ru +1.07"], "dipole_D": 0.0, "symmetry_number": 12}, "N2H4": {"spin": "singlet", "reacting_bonds": ["H–N 1.02 Å, order 0.99"], "dipole_D": 2.04, "symmetry_number": 2}, "RuO3(NH2NH)(OH)": {"spin": "singlet", "reacting_bonds": ["Ru–N 2.20 Å, order 0.66; summed over that group's 2 donor atoms, 0.81", "H–O 0.98 Å, order 0.92"], "charges_e": ["Ru +0.89"], "dipole_D": 5.53, "symmetry_number": 1}}, "the_parted_bond_in_the_product": "H–N 3.35 Å, order 0.00", "reaction_enthalpy_at_298_K_kJ_mol": {"ωB97M-V": 9.0, "PW6B95-D3(BJ)": -8.4, "PBE0-D3(BJ)": -4.9, "r²SCAN-D4": -14.0, "range": "23.0 kJ/mol, 253% of their mean size", "signs": "differ"}, "of_which_zero_point_kJ_mol": 4.4, "reaction_entropy_at_298_K_J_mol_K": -142.4, "ωB97M-V_reaction_free_energy_at_1_bar_kJ_mol": {"100 °C": 62.2, "200 °C": 76.4, "300 °C": 90.2, "400 °C": 103.7}, "paths": [{"whole_spin": "singlet", "tries": 248, "path": "None was found, which doesn't show that the reaction is slow."}], "doubts": ["Some of these results are doubtful; see the notes after them."], "notes_on_the_results": {"doubts": ["In ωB97X-D3(BJ) RuO3(NH2NH)(OH) has a singlet form at least 207 kJ/mol lower, in which one N–H bond has parted and a new H–O bond has formed and a ligand has left the Ru, so it may not last.", "RuO3(NH2NH)(OH) also has an open-shell singlet, whose energy over the closed shell in kJ/mol is -59 in ωB97M-V, -33 in PW6B95-D3(BJ), -34 in PBE0-D3(BJ), -2 in r²SCAN-D4. Exact exchange favours such states, and the functionals don't all clearly prefer it, so every method's values are for the closed shell."]}, "run_times": ["search over shapes, conformers and spins, with the learned potential OrbMol-v2, 3 runs (5 to 11 atoms): 16 to 60 s each on 4 vCPUs (AMD EPYC, Intel Xeon).", "ωB97X-D3(BJ) relaxations and vibrations, and single points in four functionals, in PySCF, 5 runs (5 to 11 atoms): 175 to 2,569 s each on 8 vCPUs (AMD EPYC, Intel Xeon).", "ωB97X-D3(BJ) relaxations and vibrations, and single points in four functionals, in PySCF (6 atoms): 35 s on 4 vCPUs (AMD EPYC).", "search for a reaction's path, with the learned potential OrbMol-v2, 2 runs (11 atoms): 357 to 579 s each on 16 vCPUs (AMD EPYC).", "CCSD(T) in a triple-zeta basis, and MP2 in that and a quadruple-zeta one, in PySCF (5 atoms): 329 s on 8 vCPUs (AMD EPYC).", "CCSD(T) in a triple-zeta basis, and MP2 in that and a quadruple-zeta one, in PySCF (6 atoms): 22 s on 4 vCPUs (AMD EPYC).", "CCSD(T) in a triple-zeta basis, and MP2 in that and a quadruple-zeta one, in PySCF (11 atoms): 105 s on 16 vCPUs (AMD EPYC)."]}